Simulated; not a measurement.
{"property": "nucleation of a metal on a surface: a small cluster", "metal": "Ir", "atoms": 3, "substrate": "bare C54-TiSi₂(001)", "series": ["Ir clusters on bare C54-TiSi₂(001), by the number of atoms", "Clusters of 3 atoms on bare C54-TiSi₂(001), by the metal", "Clusters of 3 Ir atoms, by the substrate"], "slab": "The slab was cut from the bulk crystal, with 4 atomic layers. The lowest 2 are held at the bulk's places. Its cell has 96 atoms. This four-layer slab takes a slight (2×1) distortion, which is calculated and not a measured one. This clean face is only metastable. ", "method": "Plane-wave PAW DFT, with a dipole correction, a 3×3 k-mesh and 0.15 eV of Gaussian smearing, from which the energies are extrapolated to none. r²SCAN+rVV10 (cutoff 570 eV) chose the structures. RPBE (420 eV) and PBEsol (420 eV) relaxed those again wherever they give a value, with no wider search. All are on r²SCAN+rVV10's lattice. In the DFT code each final energy had a search for lower electronic states with collinear spins, which doesn't try every magnetic order. There is no spin–orbit, zero-point or thermal term, and no vibrations were calculated. The free atom is in each method's lowest state, which needn't be the real atom's.", "search": "The learned potentials PET-MAD-S v1.6.0 and PET-OMat-S v1.0.0 (with D3) and a third one relaxed 594 random, grown and altered starts, some of them as deep as the lone adatom, and any that split or came within 4.3 Å of its periodic image was dropped. r²SCAN+rVV10 at 450 eV on a 2×2 k-mesh shifted off Γ began to relax 17 of their low structures, and went on with 4, of which 2 had the full settings. A potential also chose some of the relaxations' steps, but every structure here ends on DFT's own forces (at most 0.06 eV/Å, or 0.08 in the other relaxed methods). The lone adatom was relaxed from a structure that another search had found.", "definitions": "On the learned potentials most of this metal's clusters break bonds of this surface, so flat and heaped ones aren't compared. The energies are of the lowest structure that was met by relaxing clusters onto the surface, and include any reaction, so the binding against free atoms is only a lower bound. A positive binding is a gain.", "known_errors": "This method missed our own marks against measurements. In r²SCAN+rVV10, dimers' binding on metals had a median error of 47% (0.09 eV; always guessing the measured median gives 34%), too strong in 6 of 14, with the right sign in 10 of 11 changes over 0.1 eV. Lone atoms' binding, nearly all on metals, had a median error of 26% (0.53 eV; always guessing the measured median gives 15%), too strong in 21 of 26, with the right sign in 48 of 62 changes over 0.1 eV. Whether the flat cluster of six is the lower gave the observed wetting in 50 of 59 pairs, and wrongly said 'wets' in 9 and 'does not wet' in 0, while guessing that metals alone are wetted gets 50. No nitride, silica or passivated face was among these. A search of twice the effort from another seed, on 5 random pairs of this sort, ended over 0.1 eV lower for 3 of 10 structures and as much higher for 1 (by at most 0.6 eV, or 4% of that one's binding against free atoms).", "doubts": ["Some of these results are doubtful; see the notes after them."], "energies_eV": {"binding per atom, against lone adatoms": {"r²SCAN+rVV10": -0.53, "RPBE": -0.35, "PBEsol": -0.26}, "energy per atom over the bulk metal": {"r²SCAN+rVV10": -1.54, "RPBE": -1.22, "PBEsol": -1.25}, "binding per atom, against free atoms": {"r²SCAN+rVV10": 9.11, "RPBE": 7.75, "PBEsol": 9.63}}, "agreement_on_the_sign": {"binding per atom, against lone adatoms": "all 3 methods agree"}, "structures_in_r²SCAN+rVV10": {"surface_cell_ang": [[12.55, 0.0], [-1.76, 12.49]], "lowest": {"shape": "planar", "distances_between_neighbours_ang": [2.7, 2.73], "each_atom's_nearest_in_the_slab_ang": ["Si 2.27, Si 2.43, Si 2.47, Si 2.51, Si 2.53, Ti 2.58", "Si 2.34, Si 2.34, Si 2.37, Si 2.38, Ti 2.63, Ti 2.68", "Si 2.36, Si 2.38, Si 2.40, Si 2.43, Si 2.52, Ti 2.58"], "heights_over_the_clean_slab's_highest_atom_but_H_ang": [-0.4, -0.35, -0.21], "slab_bonds_parted": {"Si–Si": 8, "Si–Ti": 7, "Ti–Ti": 1}, "largest_move_of_a_slab_atom_but_H_ang": 2.16, "bader_charge_e": -6.32, "atoms'_Hirshfeld_moments_muB": [0.0, 0.0, 0.0], "moment_of_the_cell_muB": 0.0, "work_function_eV": 4.32, "binding_within_the_cluster_lifted_off_and_frozen_eV": 5.37, "binding_of_that_frozen_cluster_to_the_slab_eV": 21.98, "distance_to_its_periodic_image_ang": 8.4, "atoms_from_its_middle_ang": ["Ir -1.99 1.07 -0.08", "Ir -0.26 -1.04 -0.03", "Ir 2.25 -0.04 0.11"], "nearest_slab_atoms_ang": ["Si -2.64 2.14 -1.98", "Si -1.64 -0.64 -1.88", "Si -0.94 -2.88 1.25", "Si 3.95 -1.26 1.20", "Si 0.32 0.94 1.15", "Si 1.24 -1.24 -1.86", "Si 2.91 1.03 -1.92", "Si -4.36 1.23 0.45", "Si 4.47 0.96 0.09", "Si -2.90 3.33 0.34", "Si -0.35 2.97 0.28", "Ti -2.87 -1.28 0.50", "Ti 2.38 2.53 0.37", "Ti 1.73 -2.69 0.46", "Ti 0.28 1.43 -1.76", "Ti -0.66 -3.27 -1.77", "Ti 3.85 -1.66 -1.76", "Ti -4.24 -0.13 -1.85"]}}, "lone_adatom": {"binding_against_the_free_atom_eV": {"r²SCAN+rVV10": 9.65, "RPBE": 8.11, "PBEsol": 9.88}, "in_r²SCAN+rVV10": {"each_atom's_nearest_in_the_slab_ang": ["Si 2.30, Si 2.44, Si 2.44, Si 2.48, Si 2.53, Ti 2.53"], "heights_over_the_clean_slab's_highest_atom_but_H_ang": [-0.53], "slab_bonds_parted": {"Si–Si": 7, "Si–Ti": 6, "Ti–Ti": 1}, "largest_move_of_a_slab_atom_but_H_ang": 2.25, "bader_charge_e": -2.13, "atoms'_Hirshfeld_moments_muB": [0.0], "moment_of_the_cell_muB": 0.0, "work_function_eV": 4.17}}, "free_atom's_unpaired_electrons": {"r²SCAN+rVV10": 3.0, "RPBE": 3.0, "PBEsol": 3.0}, "bulk_metal_cohesive_energy_eV": {"r²SCAN+rVV10": 7.58, "RPBE": 6.53, "PBEsol": 8.38}, "clean_slab_in_r²SCAN+rVV10": {"work_function_eV": 3.84}, "other_runs": "Those of the lone adatom, the clean slab and the other references are in this pair's record of two atoms, and each smaller cluster's in its own.", "notes_on_the_results": {"doubts": ["Under the lone adatom, a slab atom over 4.5 Å away moved by 1.7 Å, so its energy may include a change of the surface itself.", "Under the lowest cluster, a slab atom over 4.5 Å away moved by 1.6 Å, so its energy may include a change of the surface itself.", "On the learned potentials, bonds of the slab parted under 97% of the clusters of four that were let down on it. Such structures are many, so a lower one may well have been missed, for the lone adatom too."]}, "run_times": ["relaxations with a learned potential, and not DFT, 2 runs (99 atoms): 9 to 26 s each on one shared H100.", "search for a cluster's structures on the learned potential PET-MAD-S v1.6.0 (99 atoms): 1,517 s on 8 vCPUs (AMD EPYC).", "search for a cluster's structures on the learned potential PET-OMat-S v1.0.0 (99 atoms): 520 s on 8 vCPUs (Intel Xeon).", "r²SCAN+rVV10 points of a first look at a cluster, in the DFT code, 6 runs (99 atoms): 176 to 264 s each on 16 vCPUs (AMD EPYC, Intel Xeon).", "r²SCAN+rVV10 points of a first look at a cluster (first steps chosen on PET-MAD-S v1.6.0, corrected to them), in the DFT code (99 atoms): 151 s on 16 vCPUs (AMD EPYC).", "r²SCAN+rVV10 points of a first look at a cluster (first steps chosen on PET-OMat-S v1.0.0, corrected to them), in the DFT code, 2 runs (99 atoms): 320 to 485 s each on 16 vCPUs (Intel Xeon).", "r²SCAN+rVV10 points that relax a cluster (first steps chosen on PET-OMat-S v1.0.0, corrected to them), in the DFT code (99 atoms): 153 s on 8 vCPUs (AMD EPYC).", "r²SCAN+rVV10 points that relax a cluster, with the search for lower states (first steps chosen on PET-OMat-S v1.0.0, corrected to them), in the DFT code (99 atoms): 717 s on 32 vCPUs (AMD EPYC).", "search for a cluster's structures at the lone adatom's depth, on the learned potential PET-MAD-S v1.6.0, 2 runs (99 atoms): 291 to 438 s each on 16 vCPUs (AMD EPYC).", "search for a cluster's structures at the lone adatom's depth, on the learned potential PET-OMat-S v1.0.0, 2 runs (99 atoms): 134 to 218 s each on 16 vCPUs (AMD EPYC, Intel Xeon).", "r²SCAN+rVV10 points of a first look at a cluster (first steps chosen on PET-MAD-S v1.6.0, corrected to them), in the DFT code, 4 runs (99 atoms): 22 to 38 s each on one H100.", "r²SCAN+rVV10 points of a first look at a cluster (first steps chosen on PET-OMat-S v1.0.0, corrected to them), in the DFT code, 4 runs (99 atoms): 20 to 30 s each on one H100.", "r²SCAN+rVV10 points that relax a cluster (first steps chosen on PET-MAD-S v1.6.0, corrected to them), in the DFT code (99 atoms): 28 s on one H100.", "r²SCAN+rVV10 points that relax a cluster, with the search for lower states (first steps chosen on PET-OMat-S v1.0.0, corrected to them), in the DFT code (99 atoms): 125 s on one H100.", "RPBE points that relax a cluster, with the search for lower states (first steps chosen on PET-OMat-S v1.0.0, corrected to them), in the DFT code (99 atoms): 31 s on one H100.", "PBEsol points that relax a cluster, with the search for lower states (first steps chosen on PET-OMat-S v1.0.0, corrected to them), in the DFT code (99 atoms): 30 s on one H100.", "r²SCAN+rVV10 single points of a cluster lifted off its slab, with the search for lower states, in the DFT code (3 atoms): 19 s on one H100."]}